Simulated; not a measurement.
{"series": "Wet etching by OH⁻, with 3 further water molecules: M(OH)₃–M′H₃", "what_changes": "the elements M and M′", "about": "These values are gathered from the members' own records, and the series may have further members that aren't given here. A pair of members is compared in the methods that have both. The methods disagree on it if two put it in opposite orders, each by more than any stated margin, and it's otherwise too close to tell if one is within that margin. Signs are counted likewise. A percentage is null where the mean size is within the margin. Agreement between methods doesn't show that they're right.", "quantities": [{"quantity": "the free-energy barrier at 25 °C, in kJ/mol, as the largest rise from the separate reactants, their complex or an intermediate", "methods_and_checks": ["Each cluster is a free molecule, whose name gives the bond that breaks after a dash, or as atoms 1 and 2 of its SMILES, and one step's rate isn't a film's etch rate. The functionals' values are def2-TZVPD single points by PySCF 2.15.1, in SMD water unless another continuum is named, on B3LYP-D4's structures, which a learned potential proposed, and with B3LYP-D4's vibrations. Any CCSD(T) is Psi4 1.11's DLPNO, with MP2's correction to the basis limit and ωB97M-V's solvation. The separate reactants are the cluster alone, and the etchant with its waters, each at 1 mol/L but for water, which is pure. Every method's barrier is along the path whose top is the lowest found by ωB97M-V, though it may start from a minimum beside that path, and every method's highest free energy is on that same path, which needn't be the lowest by the other methods. These calculations missed their check against measurements. ωB97M-V's barriers are 13 kJ/mol (17%) off on average for molecules in water, and order 49 of 53 clearly different pairs rightly, but its differences are about as far off as the measured ones are large. Against films' etch rates it's 27 kJ/mol (30%) off for Si, Ge and their compounds, and 44 (54%) too low for metals' oxides. It orders only 24 of 35 clear pairs of films rightly, and wrongly makes nitride faster than silica in dilute HF, and Ge slower than Si in H₂O₂.", "Water's own path also runs in such a bath, so a barrier above water's doesn't mean that this etchant slows the step."], "members": [{"member": "Si(OH)₃–SiH₃", "note": "Associative.", "ωB97M-V": 45.4, "PBE0-D3(BJ)": 53.9, "r²SCAN-D4": 49.3, "LC-ωPBE-D3(BJ)": 49.2, "CCSD(T)": 51.3, "ωB97M-V in C-PCM": 47.2}, {"member": "Si(OH)₃–GeH₃", "note": "Associative.", "ωB97M-V": 51.4, "PBE0-D3(BJ)": 59.3, "r²SCAN-D4": 54.9, "LC-ωPBE-D3(BJ)": 55.0, "ωB97M-V in C-PCM": 53.8}, {"member": "Ge(OH)₃–SiH₃", "note": "Associative.", "ωB97M-V": 80.9, "PBE0-D3(BJ)": 78.0, "r²SCAN-D4": 78.2, "LC-ωPBE-D3(BJ)": 94.6, "CCSD(T)": 86.6, "ωB97M-V in C-PCM": 70.6}, {"member": "Ge(OH)₃–GeH₃", "note": "Associative.", "ωB97M-V": 77.4, "PBE0-D3(BJ)": 74.0, "r²SCAN-D4": 61.3, "LC-ωPBE-D3(BJ)": 88.3, "ωB97M-V in C-PCM": 59.7}, {"member": "Si(OH)₃–SnH₃", "note": "Associative.", "ωB97M-V": 50.0, "PBE0-D3(BJ)": 57.1, "r²SCAN-D4": 53.5, "LC-ωPBE-D3(BJ)": 52.8, "ωB97M-V in C-PCM": 50.5}, {"member": "Ge(OH)₃–SnH₃", "note": "Associative.", "ωB97M-V": 75.5, "PBE0-D3(BJ)": 70.9, "r²SCAN-D4": 56.9, "LC-ωPBE-D3(BJ)": 82.9, "ωB97M-V in C-PCM": 56.6}], "agreement": {"margin": 4.0, "all methods": {"on_each_member's_sign": {"agree": 6, "disagree": 0}, "on_each_pair's_order": {"agree": 9, "disagree": 0, "too_close_to_tell": 6}}, "PBE0-D3(BJ) against ωB97M-V": {"on_each_member's_sign": {"agree": 6, "disagree": 0}, "on_each_pair's_order": {"agree": 11, "disagree": 0, "too_close_to_tell": 4}, "mean_difference": 2.1, "mean_absolute_difference_as_percent_of_the_mean_size": 9.0, "mean_absolute_difference_in_changes_between_members_as_percent_of_their_mean_size": 38.5}, "r²SCAN-D4 against ωB97M-V": {"on_each_member's_sign": {"agree": 6, "disagree": 0}, "on_each_pair's_order": {"agree": 10, "disagree": 0, "too_close_to_tell": 5}, "mean_difference": -4.42, "mean_absolute_difference_as_percent_of_the_mean_size": 12.7, "mean_absolute_difference_in_changes_between_members_as_percent_of_their_mean_size": 62.5}, "LC-ωPBE-D3(BJ) against ωB97M-V": {"on_each_member's_sign": {"agree": 6, "disagree": 0}, "on_each_pair's_order": {"agree": 11, "disagree": 0, "too_close_to_tell": 4}, "mean_difference": 7.03, "mean_absolute_difference_as_percent_of_the_mean_size": 11.1, "mean_absolute_difference_in_changes_between_members_as_percent_of_their_mean_size": 28.2}, "ωB97M-V in C-PCM against ωB97M-V": {"on_each_member's_sign": {"agree": 6, "disagree": 0}, "on_each_pair's_order": {"agree": 10, "disagree": 0, "too_close_to_tell": 5}, "mean_difference": -7.03, "mean_absolute_difference_as_percent_of_the_mean_size": 13.6, "mean_absolute_difference_in_changes_between_members_as_percent_of_their_mean_size": 61.9}, "CCSD(T) against ωB97M-V": {"on_each_member's_sign": {"agree": 2, "disagree": 0}, "on_each_pair's_order": {"agree": 1, "disagree": 0}, "mean_difference": 5.8, "mean_absolute_difference_as_percent_of_the_mean_size": 9.2, "mean_absolute_difference_in_changes_between_members_as_percent_of_their_mean_size": 0.6}}}, {"quantity": "the path's highest free energy above the separate reactants at 25 °C, in kJ/mol", "methods_and_checks": ["Each cluster is a free molecule, whose name gives the bond that breaks after a dash, or as atoms 1 and 2 of its SMILES, and one step's rate isn't a film's etch rate. The functionals' values are def2-TZVPD single points by PySCF 2.15.1, in SMD water unless another continuum is named, on B3LYP-D4's structures, which a learned potential proposed, and with B3LYP-D4's vibrations. Any CCSD(T) is Psi4 1.11's DLPNO, with MP2's correction to the basis limit and ωB97M-V's solvation. The separate reactants are the cluster alone, and the etchant with its waters, each at 1 mol/L but for water, which is pure. Every method's barrier is along the path whose top is the lowest found by ωB97M-V, though it may start from a minimum beside that path, and every method's highest free energy is on that same path, which needn't be the lowest by the other methods. These calculations missed their check against measurements. ωB97M-V's barriers are 13 kJ/mol (17%) off on average for molecules in water, and order 49 of 53 clearly different pairs rightly, but its differences are about as far off as the measured ones are large. Against films' etch rates it's 27 kJ/mol (30%) off for Si, Ge and their compounds, and 44 (54%) too low for metals' oxides. It orders only 24 of 35 clear pairs of films rightly, and wrongly makes nitride faster than silica in dilute HF, and Ge slower than Si in H₂O₂.", "Water's own path also runs in such a bath, so a barrier above water's doesn't mean that this etchant slows the step."], "members": [{"member": "Si(OH)₃–SiH₃", "ωB97M-V": 31.3, "PBE0-D3(BJ)": 36.2, "r²SCAN-D4": 27.8, "LC-ωPBE-D3(BJ)": 40.4, "CCSD(T)": 37.2, "ωB97M-V in C-PCM": 26.9}, {"member": "Si(OH)₃–GeH₃", "ωB97M-V": 35.8, "PBE0-D3(BJ)": 40.8, "r²SCAN-D4": 32.7, "LC-ωPBE-D3(BJ)": 44.7, "ωB97M-V in C-PCM": 29.1}, {"member": "Ge(OH)₃–SiH₃", "ωB97M-V": 80.9, "PBE0-D3(BJ)": 78.0, "r²SCAN-D4": 77.4, "LC-ωPBE-D3(BJ)": 94.6, "CCSD(T)": 86.6, "ωB97M-V in C-PCM": 70.6}, {"member": "Ge(OH)₃–GeH₃", "ωB97M-V": 77.4, "PBE0-D3(BJ)": 74.0, "r²SCAN-D4": 61.3, "LC-ωPBE-D3(BJ)": 88.3, "ωB97M-V in C-PCM": 59.7}, {"member": "Si(OH)₃–SnH₃", "ωB97M-V": 33.9, "PBE0-D3(BJ)": 38.8, "r²SCAN-D4": 30.7, "LC-ωPBE-D3(BJ)": 43.5, "ωB97M-V in C-PCM": 25.7}, {"member": "Ge(OH)₃–SnH₃", "ωB97M-V": 75.5, "PBE0-D3(BJ)": 70.9, "r²SCAN-D4": 56.9, "LC-ωPBE-D3(BJ)": 82.9, "ωB97M-V in C-PCM": 56.6}], "agreement": {"margin": 4.0, "all methods": {"on_each_member's_sign": {"agree": 6, "disagree": 0}, "on_each_pair's_order": {"agree": 10, "disagree": 0, "too_close_to_tell": 5}}, "PBE0-D3(BJ) against ωB97M-V": {"on_each_member's_sign": {"agree": 6, "disagree": 0}, "on_each_pair's_order": {"agree": 11, "disagree": 0, "too_close_to_tell": 4}, "mean_difference": 0.65, "mean_absolute_difference_as_percent_of_the_mean_size": 7.7, "mean_absolute_difference_in_changes_between_members_as_percent_of_their_mean_size": 19.3}, "r²SCAN-D4 against ωB97M-V": {"on_each_member's_sign": {"agree": 6, "disagree": 0}, "on_each_pair's_order": {"agree": 11, "disagree": 0, "too_close_to_tell": 4}, "mean_difference": -8.0, "mean_absolute_difference_as_percent_of_the_mean_size": 14.3, "mean_absolute_difference_in_changes_between_members_as_percent_of_their_mean_size": 27.8}, "LC-ωPBE-D3(BJ) against ωB97M-V": {"on_each_member's_sign": {"agree": 6, "disagree": 0}, "on_each_pair's_order": {"agree": 11, "disagree": 0, "too_close_to_tell": 4}, "mean_difference": 9.93, "mean_absolute_difference_as_percent_of_the_mean_size": 17.8, "mean_absolute_difference_in_changes_between_members_as_percent_of_their_mean_size": 9.1}, "ωB97M-V in C-PCM against ωB97M-V": {"on_each_member's_sign": {"agree": 6, "disagree": 0}, "on_each_pair's_order": {"agree": 10, "disagree": 0, "too_close_to_tell": 5}, "mean_difference": -11.0, "mean_absolute_difference_as_percent_of_the_mean_size": 19.8, "mean_absolute_difference_in_changes_between_members_as_percent_of_their_mean_size": 25.7}, "CCSD(T) against ωB97M-V": {"on_each_member's_sign": {"agree": 2, "disagree": 0}, "on_each_pair's_order": {"agree": 1, "disagree": 0}, "mean_difference": 5.8, "mean_absolute_difference_as_percent_of_the_mean_size": 10.3, "mean_absolute_difference_in_changes_between_members_as_percent_of_their_mean_size": 0.4}}}]}